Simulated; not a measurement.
{"series": "Wet etching by water, helped by NH₄⁺, with 3 further water molecules: SiF₃ bound to another Si through O", "what_changes": "the group that leaves", "about": "These values are gathered from the members' own records, and the series may have further members that aren't given here. A pair of members is compared in the methods that have both. The methods disagree on it if two put it in opposite orders, each by more than any stated margin, and it's otherwise too close to tell if one is within that margin. Signs are counted likewise. A percentage is null where the mean size is within the margin. Agreement between methods doesn't show that they're right.", "quantities": [{"quantity": "the free-energy barrier at 25 °C, in kJ/mol, as the largest rise from the separate reactants, their complex or an intermediate", "methods_and_checks": ["Each cluster is a free molecule, whose name gives the bond that breaks after a dash, or as atoms 1 and 2 of its SMILES, and one step's rate isn't a film's etch rate. The functionals' values are def2-TZVPD single points by PySCF 2.15.1, in SMD water unless another continuum is named, on B3LYP-D4's structures, which a learned potential proposed, and with B3LYP-D4's vibrations. Any CCSD(T) is Psi4 1.11's DLPNO, with MP2's correction to the basis limit and ωB97M-V's solvation. The separate reactants are the cluster alone, and the etchant with its waters, each at 1 mol/L but for water, which is pure. Every method's barrier is along the path whose top is the lowest found by ωB97M-V, though it may start from a minimum beside that path, and every method's highest free energy is on that same path, which needn't be the lowest by the other methods. These calculations missed their check against measurements. ωB97M-V's barriers are 13 kJ/mol (17%) off on average for molecules in water, and order 49 of 53 clearly different pairs rightly, but its differences are about as far off as the measured ones are large. Against films' etch rates it's 27 kJ/mol (30%) off for Si, Ge and their compounds, and 44 (54%) too low for metals' oxides. It orders only 24 of 35 clear pairs of films rightly, and wrongly makes nitride faster than silica in dilute HF, and Ge slower than Si in H₂O₂.", "Water's own path also runs in such a bath, so a barrier above water's doesn't mean that this etchant slows the step."], "members": [{"member": "SiF₃–OSiH₃", "note": "Associative.", "ωB97M-V": 50.5, "PBE0-D3(BJ)": 50.0, "r²SCAN-D4": 38.9, "LC-ωPBE-D3(BJ)": 56.2, "ωB97M-V in C-PCM": 59.6}, {"member": "SiF₃–OSi(OH)₃", "note": "Associative.", "ωB97M-V": 48.0, "PBE0-D3(BJ)": 46.9, "r²SCAN-D4": 36.5, "LC-ωPBE-D3(BJ)": 52.7, "ωB97M-V in C-PCM": 55.9}], "agreement": {"margin": 4.0, "all methods": {"on_each_member's_sign": {"agree": 2, "disagree": 0}, "on_each_pair's_order": {"agree": 0, "disagree": 0, "too_close_to_tell": 1}}, "PBE0-D3(BJ) against ωB97M-V": {"on_each_member's_sign": {"agree": 2, "disagree": 0}, "on_each_pair's_order": {"agree": 0, "disagree": 0, "too_close_to_tell": 1}, "mean_difference": -0.8, "mean_absolute_difference_as_percent_of_the_mean_size": 1.6, "mean_absolute_difference_in_changes_between_members_as_percent_of_their_mean_size": null}, "r²SCAN-D4 against ωB97M-V": {"on_each_member's_sign": {"agree": 2, "disagree": 0}, "on_each_pair's_order": {"agree": 0, "disagree": 0, "too_close_to_tell": 1}, "mean_difference": -11.6, "mean_absolute_difference_as_percent_of_the_mean_size": 23.5, "mean_absolute_difference_in_changes_between_members_as_percent_of_their_mean_size": null}, "LC-ωPBE-D3(BJ) against ωB97M-V": {"on_each_member's_sign": {"agree": 2, "disagree": 0}, "on_each_pair's_order": {"agree": 0, "disagree": 0, "too_close_to_tell": 1}, "mean_difference": 5.2, "mean_absolute_difference_as_percent_of_the_mean_size": 10.6, "mean_absolute_difference_in_changes_between_members_as_percent_of_their_mean_size": null}, "ωB97M-V in C-PCM against ωB97M-V": {"on_each_member's_sign": {"agree": 2, "disagree": 0}, "on_each_pair's_order": {"agree": 0, "disagree": 0, "too_close_to_tell": 1}, "mean_difference": 8.5, "mean_absolute_difference_as_percent_of_the_mean_size": 17.3, "mean_absolute_difference_in_changes_between_members_as_percent_of_their_mean_size": null}}}, {"quantity": "the path's highest free energy above the separate reactants at 25 °C, in kJ/mol", "methods_and_checks": ["Each cluster is a free molecule, whose name gives the bond that breaks after a dash, or as atoms 1 and 2 of its SMILES, and one step's rate isn't a film's etch rate. The functionals' values are def2-TZVPD single points by PySCF 2.15.1, in SMD water unless another continuum is named, on B3LYP-D4's structures, which a learned potential proposed, and with B3LYP-D4's vibrations. Any CCSD(T) is Psi4 1.11's DLPNO, with MP2's correction to the basis limit and ωB97M-V's solvation. The separate reactants are the cluster alone, and the etchant with its waters, each at 1 mol/L but for water, which is pure. Every method's barrier is along the path whose top is the lowest found by ωB97M-V, though it may start from a minimum beside that path, and every method's highest free energy is on that same path, which needn't be the lowest by the other methods. These calculations missed their check against measurements. ωB97M-V's barriers are 13 kJ/mol (17%) off on average for molecules in water, and order 49 of 53 clearly different pairs rightly, but its differences are about as far off as the measured ones are large. Against films' etch rates it's 27 kJ/mol (30%) off for Si, Ge and their compounds, and 44 (54%) too low for metals' oxides. It orders only 24 of 35 clear pairs of films rightly, and wrongly makes nitride faster than silica in dilute HF, and Ge slower than Si in H₂O₂.", "Water's own path also runs in such a bath, so a barrier above water's doesn't mean that this etchant slows the step."], "members": [{"member": "SiF₃–OSiH₃", "ωB97M-V": 50.5, "PBE0-D3(BJ)": 50.0, "r²SCAN-D4": 38.9, "LC-ωPBE-D3(BJ)": 56.2, "ωB97M-V in C-PCM": 59.6}, {"member": "SiF₃–OSi(OH)₃", "ωB97M-V": 48.0, "PBE0-D3(BJ)": 46.9, "r²SCAN-D4": 36.5, "LC-ωPBE-D3(BJ)": 52.7, "ωB97M-V in C-PCM": 55.9}], "agreement": {"margin": 4.0, "all methods": {"on_each_member's_sign": {"agree": 2, "disagree": 0}, "on_each_pair's_order": {"agree": 0, "disagree": 0, "too_close_to_tell": 1}}, "PBE0-D3(BJ) against ωB97M-V": {"on_each_member's_sign": {"agree": 2, "disagree": 0}, "on_each_pair's_order": {"agree": 0, "disagree": 0, "too_close_to_tell": 1}, "mean_difference": -0.8, "mean_absolute_difference_as_percent_of_the_mean_size": 1.6, "mean_absolute_difference_in_changes_between_members_as_percent_of_their_mean_size": null}, "r²SCAN-D4 against ωB97M-V": {"on_each_member's_sign": {"agree": 2, "disagree": 0}, "on_each_pair's_order": {"agree": 0, "disagree": 0, "too_close_to_tell": 1}, "mean_difference": -11.6, "mean_absolute_difference_as_percent_of_the_mean_size": 23.5, "mean_absolute_difference_in_changes_between_members_as_percent_of_their_mean_size": null}, "LC-ωPBE-D3(BJ) against ωB97M-V": {"on_each_member's_sign": {"agree": 2, "disagree": 0}, "on_each_pair's_order": {"agree": 0, "disagree": 0, "too_close_to_tell": 1}, "mean_difference": 5.2, "mean_absolute_difference_as_percent_of_the_mean_size": 10.6, "mean_absolute_difference_in_changes_between_members_as_percent_of_their_mean_size": null}, "ωB97M-V in C-PCM against ωB97M-V": {"on_each_member's_sign": {"agree": 2, "disagree": 0}, "on_each_pair's_order": {"agree": 0, "disagree": 0, "too_close_to_tell": 1}, "mean_difference": 8.5, "mean_absolute_difference_as_percent_of_the_mean_size": 17.3, "mean_absolute_difference_in_changes_between_members_as_percent_of_their_mean_size": null}}}]}